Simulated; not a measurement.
{"series": "Ordered monolayers: R–SO₃H → RSO₃* + H*; bare MgO(100); 3.79 molecules per nm²", "what_changes": "the tail", "about": "These values are gathered from the members' own records, and the series may have further members that aren't given here. A pair of members is compared in the methods that have both. The methods disagree on it if two put it in opposite orders, each by more than any stated margin, and it's otherwise too close to tell if one is within that margin. Signs are counted likewise. A percentage is null where the mean size is within the margin. Agreement between methods doesn't show that they're right.", "quantities": [{"quantity": "the energy of the equation, per molecule, in eV", "methods_and_checks": ["Plane-wave PAW DFT in VASP 6.6.1, at 0 K with no vibrations. rev-vdW-DF2 relaxed the structures, and r²SCAN+rVV10, optB88-vdW and BEEF-vdW are single points on those. These calculations missed our marks against measured monolayers, as their changes of work function are off by 69 to 87%, mostly too negative, and their energies are unchecked. A second, harder search of 55 random layers found a packing over 0.1 eV lower for 3 of them, by up to 0.3 eV (16%). It moved their changes of work function, which depend strongly on the packing, by about 0.14 eV (12%) on average, and by up to 1.6 eV."], "members": [{"member": "R = butyl", "note": "This layer is overcrowded: in rev-vdW-DF2 that of 3.25 per nm², at -2.30 eV a molecule, is lower even per area.", "rev-vdW-DF2": -1.93, "r²SCAN+rVV10": -2.22, "optB88-vdW": -2.22, "BEEF-vdW": -1.59}, {"member": "R = phenyl", "rev-vdW-DF2": -2.32, "r²SCAN+rVV10": -2.61, "optB88-vdW": -2.61, "BEEF-vdW": -2.11}, {"member": "R = octyl", "rev-vdW-DF2": -2.29, "r²SCAN+rVV10": -2.58, "optB88-vdW": -2.72, "BEEF-vdW": -1.85}, {"member": "R = 1H,1H,2H,2H-perfluorodecyl", "rev-vdW-DF2": -2.77, "r²SCAN+rVV10": -3.25, "optB88-vdW": -3.47, "BEEF-vdW": -2.76}, {"member": "R = dodecyl", "rev-vdW-DF2": -2.63, "r²SCAN+rVV10": -2.93, "optB88-vdW": -3.2, "BEEF-vdW": -2.13}, {"member": "R = octadecyl", "rev-vdW-DF2": -3.15, "r²SCAN+rVV10": -3.45, "optB88-vdW": -3.93, "BEEF-vdW": -2.54}], "agreement": {"margin": 0.1, "all methods": {"on_each_member's_sign": {"agree": 6, "disagree": 0}, "on_each_pair's_order": {"agree": 12, "disagree": 2, "too_close_to_tell": 1}}, "r²SCAN+rVV10 against rev-vdW-DF2": {"on_each_member's_sign": {"agree": 6, "disagree": 0}, "on_each_pair's_order": {"agree": 14, "disagree": 0, "too_close_to_tell": 1}, "mean_difference": -0.325, "mean_absolute_difference_as_percent_of_the_mean_size": 12.9, "mean_absolute_difference_in_changes_between_members_as_percent_of_their_mean_size": 12.6}, "optB88-vdW against rev-vdW-DF2": {"on_each_member's_sign": {"agree": 6, "disagree": 0}, "on_each_pair's_order": {"agree": 14, "disagree": 0, "too_close_to_tell": 1}, "mean_difference": -0.51, "mean_absolute_difference_as_percent_of_the_mean_size": 20.3, "mean_absolute_difference_in_changes_between_members_as_percent_of_their_mean_size": 48.7}, "BEEF-vdW against rev-vdW-DF2": {"on_each_member's_sign": {"agree": 6, "disagree": 0}, "on_each_pair's_order": {"agree": 12, "disagree": 1, "too_close_to_tell": 2}, "mean_difference": 0.352, "mean_absolute_difference_as_percent_of_the_mean_size": 14.0, "mean_absolute_difference_in_changes_between_members_as_percent_of_their_mean_size": 50.6}}}, {"quantity": "the change of work function, in eV", "methods_and_checks": ["Plane-wave PAW DFT in VASP 6.6.1, at 0 K with no vibrations. rev-vdW-DF2 relaxed the structures, and r²SCAN+rVV10, optB88-vdW and BEEF-vdW are single points on those. These calculations missed our marks against measured monolayers, as their changes of work function are off by 69 to 87%, mostly too negative, and their energies are unchecked. A second, harder search of 55 random layers found a packing over 0.1 eV lower for 3 of them, by up to 0.3 eV (16%). It moved their changes of work function, which depend strongly on the packing, by about 0.14 eV (12%) on average, and by up to 1.6 eV."], "members": [{"member": "R = butyl", "note": "This layer is overcrowded: in rev-vdW-DF2 that of 3.25 per nm², at -2.30 eV a molecule, is lower even per area.", "rev-vdW-DF2": 1.87, "r²SCAN+rVV10": 2.01, "optB88-vdW": 1.89, "BEEF-vdW": 1.99}, {"member": "R = phenyl", "rev-vdW-DF2": -0.28, "r²SCAN+rVV10": -0.19, "optB88-vdW": -0.28, "BEEF-vdW": -0.17}, {"member": "R = octyl", "rev-vdW-DF2": 0.81, "r²SCAN+rVV10": 0.93, "optB88-vdW": 0.82, "BEEF-vdW": 0.92}, {"member": "R = 1H,1H,2H,2H-perfluorodecyl", "rev-vdW-DF2": 2.43, "r²SCAN+rVV10": 2.56, "optB88-vdW": 2.45, "BEEF-vdW": 2.57}, {"member": "R = dodecyl", "rev-vdW-DF2": 0.81, "r²SCAN+rVV10": 0.93, "optB88-vdW": 0.82, "BEEF-vdW": 0.92}, {"member": "R = octadecyl", "rev-vdW-DF2": 0.84, "r²SCAN+rVV10": 0.96, "optB88-vdW": 0.85, "BEEF-vdW": 0.96}], "agreement": {"margin": 0.3, "all methods": {"on_each_member's_sign": {"agree": 5, "disagree": 0, "too_close_to_tell": 1}, "on_each_pair's_order": {"agree": 12, "disagree": 0, "too_close_to_tell": 3}}, "r²SCAN+rVV10 against rev-vdW-DF2": {"on_each_member's_sign": {"agree": 5, "disagree": 0, "too_close_to_tell": 1}, "on_each_pair's_order": {"agree": 12, "disagree": 0, "too_close_to_tell": 3}, "mean_difference": 0.12, "mean_absolute_difference_as_percent_of_the_mean_size": 10.2, "mean_absolute_difference_in_changes_between_members_as_percent_of_their_mean_size": 1.7}, "optB88-vdW against rev-vdW-DF2": {"on_each_member's_sign": {"agree": 5, "disagree": 0, "too_close_to_tell": 1}, "on_each_pair's_order": {"agree": 12, "disagree": 0, "too_close_to_tell": 3}, "mean_difference": 0.0117, "mean_absolute_difference_as_percent_of_the_mean_size": 1.0, "mean_absolute_difference_in_changes_between_members_as_percent_of_their_mean_size": 0.8}, "BEEF-vdW against rev-vdW-DF2": {"on_each_member's_sign": {"agree": 5, "disagree": 0, "too_close_to_tell": 1}, "on_each_pair's_order": {"agree": 12, "disagree": 0, "too_close_to_tell": 3}, "mean_difference": 0.118, "mean_absolute_difference_as_percent_of_the_mean_size": 10.1, "mean_absolute_difference_in_changes_between_members_as_percent_of_their_mean_size": 1.1}}}]}